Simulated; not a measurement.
{"formula": "Cs2PS5", "space_group": "P-1", "property": "effective masses", "method": {"name": "r²SCAN+rVV10 without spin–orbit coupling or phonons, as the bare bands' conductivity masses, averaged over each edge's carriers at 300 K", "program": "The DFT code and BoltzTraP2 26.3.1"}, "notes": ["A carrier's mass is the harmonic mean over directions.", "The distance to the next band is the least at one k-point, among the states within 0.1 eV of the edge.", "Values are capped at 50 mₑ. A heavier mass is only rough, and the interpolation's noise can make it far too light.", "Coordinates of k are in the reciprocal axes of the conventional cell.", "The remaining notes are on the crystal's structure and ground state.", "The gap in r²SCAN+rVV10 is typically 20 to 30% too narrow, by our tests."], "caution": "Some of these results are doubtful; see the notes after them.", "values": {"electron_mass_mₑ": 4.4, "electron_masses_by_direction_mₑ": {"at 3° from a": 1.7, "at 3° from the normal to the ac plane": 13, "at 4° from c": "over 50"}, "electron_density_of_states_mass_mₑ": 5.5, "effective_density_of_conduction_states_at_300_K_per_cm3": 3.2e+20, "conduction_bottom_at": "Γ", "distance_to_the_next_conduction_band_eV": 0.48, "hole_mass_mₑ": 3.7, "hole_masses_by_direction_mₑ": {"at 13° from the normal to the ac plane": 1.9, "at 14° from c": 4.0, "at 5° from a": 33}, "hole_density_of_states_mass_mₑ": 4.8, "effective_density_of_valence_states_at_300_K_per_cm3": 2.6e+20, "valence_top_at": "zone-boundary point k = (0.5, 0, 0.5)", "distance_to_the_next_valence_band_eV": 0.07}, "structure": {"cell": {"a": 7.073, "b": 7.157, "c": 9.692, "alpha": 87.45, "beta": 87.64, "gamma": 86.48}, "sites": [["Cs", "2i", 0.1903, 0.3472, 0.3553], ["Cs", "2i", 0.2268, 0.7812, 0.9717], ["P", "2i", 0.2529, 0.2857, 0.7755], ["S", "2i", 0.0292, 0.1664, 0.7042], ["S", "2i", 0.2669, 0.28, 0.984], ["S", "2i", 0.311, 0.5269, 0.6751], ["S", "2i", 0.4152, 0.8966, 0.4575], ["S", "2i", 0.4947, 0.908, 0.2554]], "relaxed_in": "r²SCAN+rVV10", "starting_structure": "a guess, made by putting other elements into another crystal's structure, and relaxing or resizing it with learned potentials"}, "ground_state": {"method": "r²SCAN+rVV10", "program": "dft", "energy_above_hull_meV_per_atom": 0, "magnetic_order": "none"}, "notes_on_the_results": {"notes": ["Electrons, whose edge lies at Γ: 1.70 mₑ at 3° from a, 12.8 at 3° from the normal to the ac plane and 63 at 4° from c, with a harmonic mean of 4.39. Their density-of-states mass, with all bands and valleys, is 5.51 mₑ. At the edge's own wavevector, the next band lies 0.62 eV higher. Among the states within 0.1 eV of the edge, that vertical distance falls to about 0.48 eV."], "on_the_method": {"known_error": "We have no test on bands as narrow as its electrons' and holes', whose masses depend strongly on the functional, and whose real carriers often hop as small polarons."}}, "run_times": {"this_property": ["r²SCAN+rVV10 single point with band energies, 5 runs (16 atoms, 24 k-points): from 9 s (bands at 56 k-points) to 28 s (bands at 320 k-points) on 16 vCPUs (Intel Xeon), summing to 1.7 min.", "BoltzTraP2, band interpolation and Boltzmann transport (16 atoms, 5 bands, 581 irreducible k-points): 6 s on 4 vCPUs (AMD EPYC).", "Together these used 28 vCPU-minutes."]}}